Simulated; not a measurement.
{"series": "Reactions at a model of a methyl (a low-k SiOCH, as Si(CH3)(OSiH3)3), at its Si–CH3: addition", "what_changes": "the molecule", "about": "These values are gathered from the members' own records, and the series may have further members that aren't given here. A pair of members is compared in the methods that have both. The methods disagree on it if two put it in opposite orders, each by more than any stated margin, and it's otherwise too close to tell if one is within that margin. Signs are counted likewise. A percentage is null where the mean size is within the margin. Agreement between methods doesn't show that they're right.", "quantities": [{"quantity": "the reaction's enthalpy at 298 K, in kJ/mol", "methods_and_checks": ["Single points in def2-TZVPD in PySCF, on ωB97X-D3(BJ) structures (or in a few cases ωB97X-V's) that the learned potential OrbMol-v2 proposed, with harmonic thermal terms. Each is one reaction of free molecules in the gas, which was listed by rule, and the pair may react faster in another way. Against measurements on small molecules, ωB97M-V missed three of our five marks. Its reaction enthalpies are off by 7 kJ/mol on average (8%) in 27 cases with no transition metal, which passed, and by 20 (24%) in 14 with one, which missed. Its 16 rates of abstraction are off threefold on average, which passed. Its 12 other rates are off twentyfold, and their changes between like cases by 106%, which missed. The worst are its only two of transition metals: Ti(NMe2)4 with NH3 is ten million times too slow, for no known reason, and Fe(CO)4 with H2, which changes spin, 20,000 times too fast. Its 20 activation energies are off by 7 kJ/mol (42%), which missed. In that order CCSD(T), which lacks that Ti case, is off by 6%, 16%, elevenfold, eightfold and 21%. Four more cases have no calculated rate. Nearly all the rates are of silanes and germanes, and none is of Mo, W, Ru, Rh or Ir, nor of an exchange between centres, a silylation, an addition to an oxo or a transfer of O. The second reactant is a small molecule that stands for one site of a surface, and its other groups only cap the bonds that would go on into the solid. It's free in the gas, so it lacks the solid's stiffness, crowding and neighbouring sites, and a cap that bends round and binds can set a value or a trend. Each molecule is taken as a monomer, though some dimerise, as many of Al's do. No site's model was checked against a measurement on a surface. So a small difference between two sites may be chance."], "members": [{"member": "MoO2Br2 + Si(CH3)(OSiH3)3 → MoO(OSi(OSiH3)3)(CH3)Br2", "ωB97M-V": -37.8, "PW6B95-D3(BJ)": -42.3, "PBE0-D3(BJ)": -33.5, "r²SCAN-D4": -24.6}, {"member": "MoOCl4 + Si(CH3)(OSiH3)3 → Mo(OSi(OSiH3)3)(CH3)Cl4", "note": "In the product the new group has bent back and binds the metal again (Mo–H 2.40 Å, order 0.12), which lowers its enthalpy and entropy. A surface may not allow that, unless it's by a neighbouring group of the site itself. Its own record has other doubts.", "ωB97M-V": 10.3, "PW6B95-D3(BJ)": 1.4, "PBE0-D3(BJ)": 11.8, "r²SCAN-D4": 19.5}, {"member": "MoOF4 + Si(CH3)(OSiH3)3 → Mo(OSi(OSiH3)3)(CH3)F4", "ωB97M-V": 15.6, "PW6B95-D3(BJ)": 6.9, "PBE0-D3(BJ)": 20.5, "r²SCAN-D4": 10.7}, {"member": "RuO4 + Si(CH3)(OSiH3)3 → RuO3(OSi(OSiH3)3)(CH3)", "note": "Its own record has doubts.", "ωB97M-V": -29.6, "PW6B95-D3(BJ)": -27.6, "PBE0-D3(BJ)": -15.1, "r²SCAN-D4": -10.7}], "agreement": {"margin": 4.0, "all methods": {"on_each_member's_sign": {"agree": 3, "disagree": 0, "too_close_to_tell": 1}, "on_each_pair's_order": {"agree": 5, "disagree": 1}}, "PW6B95-D3(BJ) against ωB97M-V": {"on_each_member's_sign": {"agree": 3, "disagree": 0, "too_close_to_tell": 1}, "on_each_pair's_order": {"agree": 6, "disagree": 0}, "mean_difference": -5.03, "mean_absolute_difference_as_percent_of_the_mean_size": 25.8, "mean_absolute_difference_in_changes_between_members_as_percent_of_their_mean_size": 18.4}, "PBE0-D3(BJ) against ωB97M-V": {"on_each_member's_sign": {"agree": 4, "disagree": 0}, "on_each_pair's_order": {"agree": 6, "disagree": 0}, "mean_difference": 6.3, "mean_absolute_difference_as_percent_of_the_mean_size": 27.0, "mean_absolute_difference_in_changes_between_members_as_percent_of_their_mean_size": 19.8}, "r²SCAN-D4 against ωB97M-V": {"on_each_member's_sign": {"agree": 4, "disagree": 0}, "on_each_pair's_order": {"agree": 5, "disagree": 1}, "mean_difference": 9.1, "mean_absolute_difference_as_percent_of_the_mean_size": 49.5, "mean_absolute_difference_in_changes_between_members_as_percent_of_their_mean_size": 37.7}}}, {"quantity": "the enthalpy of the fastest path's highest saddle over the free reactants at 298 K, in kJ/mol", "methods_and_checks": ["Single points in def2-TZVPD in PySCF, on ωB97X-D3(BJ) structures (or in a few cases ωB97X-V's) that the learned potential OrbMol-v2 proposed, with harmonic thermal terms. Each is one reaction of free molecules in the gas, which was listed by rule, and the pair may react faster in another way. Against measurements on small molecules, ωB97M-V missed three of our five marks. Its reaction enthalpies are off by 7 kJ/mol on average (8%) in 27 cases with no transition metal, which passed, and by 20 (24%) in 14 with one, which missed. Its 16 rates of abstraction are off threefold on average, which passed. Its 12 other rates are off twentyfold, and their changes between like cases by 106%, which missed. The worst are its only two of transition metals: Ti(NMe2)4 with NH3 is ten million times too slow, for no known reason, and Fe(CO)4 with H2, which changes spin, 20,000 times too fast. Its 20 activation energies are off by 7 kJ/mol (42%), which missed. In that order CCSD(T), which lacks that Ti case, is off by 6%, 16%, elevenfold, eightfold and 21%. Four more cases have no calculated rate. Nearly all the rates are of silanes and germanes, and none is of Mo, W, Ru, Rh or Ir, nor of an exchange between centres, a silylation, an addition to an oxo or a transfer of O. The second reactant is a small molecule that stands for one site of a surface, and its other groups only cap the bonds that would go on into the solid. It's free in the gas, so it lacks the solid's stiffness, crowding and neighbouring sites, and a cap that bends round and binds can set a value or a trend. Each molecule is taken as a monomer, though some dimerise, as many of Al's do. No site's model was checked against a measurement on a surface. So a small difference between two sites may be chance."], "members": [{"member": "MoO2Br2 + Si(CH3)(OSiH3)3 → MoO(OSi(OSiH3)3)(CH3)Br2", "note": "The highest saddle is also held by another of the model's groups (Mo–O 2.52 Å, order 0.15). Unless that is a neighbouring group of the site itself, a surface may not offer it, so the saddle may lie too low.", "ωB97M-V": 129.8, "PW6B95-D3(BJ)": 116.2, "PBE0-D3(BJ)": 124.0, "r²SCAN-D4": 126.0}, {"member": "MoOCl4 + Si(CH3)(OSiH3)3 → Mo(OSi(OSiH3)3)(CH3)Cl4", "note": "Its own record has doubts.", "ωB97M-V": 205.3, "PW6B95-D3(BJ)": 190.2, "PBE0-D3(BJ)": 202.0, "r²SCAN-D4": 195.9}, {"member": "MoOF4 + Si(CH3)(OSiH3)3 → Mo(OSi(OSiH3)3)(CH3)F4", "ωB97M-V": 202.7, "PW6B95-D3(BJ)": 190.9, "PBE0-D3(BJ)": 201.4, "r²SCAN-D4": 187.4}, {"member": "RuO4 + Si(CH3)(OSiH3)3 → RuO3(OSi(OSiH3)3)(CH3)", "note": "Its own record has doubts.", "ωB97M-V": 232.7, "PW6B95-D3(BJ)": 222.0, "PBE0-D3(BJ)": 226.4, "r²SCAN-D4": 213.3}], "agreement": {"margin": 4.0, "all methods": {"on_each_member's_sign": {"agree": 4, "disagree": 0}, "on_each_pair's_order": {"agree": 5, "disagree": 0, "too_close_to_tell": 1}}, "PW6B95-D3(BJ) against ωB97M-V": {"on_each_member's_sign": {"agree": 4, "disagree": 0}, "on_each_pair's_order": {"agree": 5, "disagree": 0, "too_close_to_tell": 1}, "mean_difference": -12.8, "mean_absolute_difference_as_percent_of_the_mean_size": 6.6, "mean_absolute_difference_in_changes_between_members_as_percent_of_their_mean_size": 4.8}, "PBE0-D3(BJ) against ωB97M-V": {"on_each_member's_sign": {"agree": 4, "disagree": 0}, "on_each_pair's_order": {"agree": 5, "disagree": 0, "too_close_to_tell": 1}, "mean_difference": -4.17, "mean_absolute_difference_as_percent_of_the_mean_size": 2.2, "mean_absolute_difference_in_changes_between_members_as_percent_of_their_mean_size": 5.6}, "r²SCAN-D4 against ωB97M-V": {"on_each_member's_sign": {"agree": 4, "disagree": 0}, "on_each_pair's_order": {"agree": 5, "disagree": 0, "too_close_to_tell": 1}, "mean_difference": -12.0, "mean_absolute_difference_as_percent_of_the_mean_size": 6.2, "mean_absolute_difference_in_changes_between_members_as_percent_of_their_mean_size": 16.9}}}]}